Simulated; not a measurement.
{"film": "amorphous In–Zn oxide (In:Zn = 1:3)", "defect": "an oxygen vacancy", "series": "Oxygen vacancies in amorphous In–Zn oxide (In:Zn = 1:3), from site to site", "method": "Plane-wave PAW DFT in our DFT code, at the one k-point (¼, ¼, ¼) and at the film's own fixed lattice. r²SCAN found the structures, with the middle of a smooth cutoff at 330 eV in the searches and then at 540 eV. HSE06, DD-PBE0 and HISS are single points at those structures, at 510 eV. DD-PBE0 has 1/ε∞ = 0.252 of exact exchange, by the film's calculated ε∞, and HISS is a double range-separated hybrid. An even number of electrons was relaxed without spin, and then tested for a lower magnetic state in r²SCAN, but in the hybrids only at saddles with a narrow gap. \"HSE06, relaxed\" is no single point, but has each structure converged again in HSE06. At each charge DFT relaxed starting structures about the site, and for a full shell that stayed there a learned potential proposed more. The lowest form at the site was taken, which needn't be the lowest in the cell. Where hops were searched, it then settled, step by step, into any lower minimum that it reaches with its electrons kept, either over less than 0.2 eV or, if that minimum is no hop away, by a way no higher than its lowest hop. Values are for the settled form unless they say otherwise. A vacancy lies at that O site of the perfect film which is left over when all O are matched to those by the least movement, so it can move while trapped electrons stay on some of the same metals. An ionised one often settles at another site, and its main level then includes that move. Annealing, which wasn't done, would let an ionised one find lower sites and the glass close up further about it, and so raise its levels. A hop moves an O or H by over 1.5 Å to another site, or changes what an H is bonded to. It keeps any trapped electrons at every minimum and saddle on its way, and in r²SCAN has a barrier back of at least 0.15 eV. Its barrier is r²SCAN's highest saddle over the start, with no zero-point energy or correction for images. Where it has several, those within 0.1 eV of that one were tested too, and some lower ones, as where its prefactor is large. Its rate adds the waiting time over any of them that lengthens the wait by a quarter or more in some method. An untested one may still be the slowest. A rate is along that one way, and counts no time in any minimum but the start. A hop's end may fall further. A single hop may be undone, so these aren't the activation energies of diffusion. Climbing-image nudged elastic bands (NEBs) ran towards the likeliest neighbouring minima. A saddle was sought at each hump, and any that converged was relaxed down both sides, until saddles, or NEBs with no hump, joined the two ends, or a few rounds had run. The lowest hops found are given, with each sort of end in turn. Rates are from harmonic transition-state theory with quantum modes and no thermal expansion, times Skodje and Truhlar's tunnelling factor for a parabolic barrier. A prefactor is one saddle's rate divided by exp(−barrier/kT), so it includes the zero-point energy, which the barrier leaves out. Every method's rate has r²SCAN's prefactor, in which any other mode within 15 cm⁻¹ of zero counts as 15. The modes are the whole cell's, at the lower cutoff. Structures and charges are r²SCAN's. In, Ga and Zn count as bonded to O within 2.65, 2.35 and 2.5 Å, and to H within 2.45, 2.2 and 2.25. A bond to O is broken or made if it passes that by 0.15 Å on both sides. Coordinates are in Å from the O, the vacant site, the H or the middle of two H.", "film's_making": "The film is modelled by 7 cubic, periodic and stoichiometric cells of 153 atoms, with no surface and no hydrogen of their own. A learned potential cooled each from a melt, at 30 K/ps from 1,900 to 700 K, at no pressure. Most compositions were cooled more slowly, but those like this one then tend to crystallise. 3 more of this film's cells were dropped for beginning to crystallise. r²SCAN relaxed the cells to zero pressure, though a cube keeps a shear stress of about 1 GPa, and aged them: it put a vacancy (neutral, and +2) or a proton at each O, or a hydride beside each metal atom, relaxed, undid that and relaxed again, and kept any form that was over 0.04 eV lower with no O–O or metal–metal bond. A wider search can still find lower ones. A sputtered or ALD film isn't made so, and its structure may differ.", "known_errors": "At 34 sites r²SCAN's search was repeated with twice the effort and another seed. Of their 50 lowest barriers, 37 stayed within 0.05 eV. The rest moved by a median of 24%, and three several-fold, mostly as the defect began in another form. At the full cutoff and with opposite finite differences, 12 hops' r²SCAN prefactors moved by 0.08 of a decade (root mean square; 20%), but the harmonic approximation itself wasn't tested. Converged again in cells eight times as large, in r²SCAN at the lower cutoff, 61 barriers moved by 0.10 eV (root mean square; 12% of their mean), and most where the defect rearranges the film widely. Nine more had saddles whose filled level lay over r²SCAN's conduction edge or within 0.3 eV of it, and at least four of those ionised. Even with their electrons kept at the defect, the nine fell by 25% on average (17% in HSE06 at those structures), and two by over 75%. At the same structures, 31 r²SCAN barriers differed in VASP by 0.05 eV (root mean square; 6%). Against the RPA at the same structures, 36 barriers of defects with H were on average 12% lower in r²SCAN, and 7 to 8% in HSE06 and DD-PBE0, while HISS's scattered by 12%. For 24 of bare vacancies, the root mean square difference was 5% in HSE06 and DD-PBE0, 10% in r²SCAN and 14% in HISS. ", "lab_check": "We found no measured barrier or rate that is known to be this defect's, so these values are unchecked. Models of films' anneals and transistors' drift that were built on like calculations have missed their tests against measurements.", "cell": {"atoms": "In18 Zn54 O81", "side_Å": 12.36, "film's_density_g/cm³": 6.03}, "site": "cell 4, site 120 (In2Zn2), an O that was chosen at random, apart from its cell's others", "charges": [{"charge": "+2", "start": {"vacant_O_site_in_the_perfect_film": {"its_metals_(and_how_many_O_each_has)": "Zn at 1.99 Å (3 O), Zn at 2.02 Å (4 O), In at 2.13 Å (6 O), In at 2.30 Å (6 O)", "Bader_charge_e": -1.29, "electron's_potential_energy_over_the_mean_at_O_eV": -0.46}}, "search": "12 relaxations at neighbouring places, 53 NEBs and 50 saddles", "hops": [{"hop": "the vacancy moves", "saddles_on_the_way": 3, "film's_change": {"furthest_move": "O by 2.31 Å", "move_over_0.5_Å": "8 O, 12 Zn and 3 In", "bonds_broken": "3 In–O and 13 Zn–O", "bonds_made": "4 In–O and 11 Zn–O"}, "saddle": {"its_unstable_mode_moves_most": "O", "moving_O's_metals": "Zn at 1.89 Å (4 O), Zn at 1.97 Å (4 O), In at 2.20 Å (5 O)", "imaginary_wavenumber_cm⁻¹": 107}, "end": {"metals_about_the_emptied_site": "InZn3"}, "end_over_the_start_eV": {"r²SCAN": 0.88, "HSE06": 1.0, "DD-PBE0": 1.0, "HISS": 1.17, "HSE06, relaxed": 1.01}, "barrier's_range_across_methods": {"eV": 0.2, "percent_of_their_mean": 13}, "zero-point_change_eV": -0.01, "rates": {"100 °C": {"prefactor_THz": 24.0, "log10_of_the_rate_per_second": {"r²SCAN": -6.3, "HSE06": -8.0, "DD-PBE0": -7.9, "HISS": -8.9, "HSE06, relaxed": -8.0}, "range_in_decades": 2.7}, "250 °C": {"prefactor_THz": 25.0, "log10_of_the_rate_per_second": {"r²SCAN": -0.6, "HSE06": -1.8, "DD-PBE0": -1.8, "HISS": -2.5, "HSE06, relaxed": -1.9}, "range_in_decades": 1.9}, "400 °C": {"prefactor_THz": 25.0, "log10_of_the_rate_per_second": {"r²SCAN": 2.5, "HSE06": 1.6, "DD-PBE0": 1.6, "HISS": 1.0, "HSE06, relaxed": 1.5}, "range_in_decades": 1.5}}}, {"hop": "the vacancy moves", "saddles_on_the_way": 6, "at_the_highest": "a rearrangement on the way", "film's_change": {"furthest_move": "O by 2.83 Å", "move_over_0.5_Å": "8 O, 10 Zn and 2 In", "bonds_broken": "4 In–O and 13 Zn–O", "bonds_made": "4 In–O and 12 Zn–O"}, "saddle": {"its_unstable_mode_moves_most": "Zn", "moving_O's_metals": "Zn at 1.90 Å (4 O), Zn at 1.91 Å (4 O), Zn at 2.13 Å (4 O), Zn at 2.22 Å (5 O)", "imaginary_wavenumber_cm⁻¹": 74}, "end": {"metals_about_the_emptied_site": "Zn4"}, "end_over_the_start_eV": {"r²SCAN": 0.88, "HSE06": 1.05, "DD-PBE0": 1.05, "HISS": 1.31, "HSE06, relaxed": 1.05}, "barrier_eV": {"r²SCAN": 1.54, "HSE06": 1.72, "DD-PBE0": 1.72, "HISS": 1.94, "HSE06, relaxed": 1.72}, "barrier's_range_across_methods": {"eV": 0.39, "percent_of_their_mean": 23}, "zero-point_change_eV": -0.06, "rates": {"100 °C": {"prefactor_THz": 170.0, "log10_of_the_rate_per_second": {"r²SCAN": -6.6, "HSE06": -9.0, "DD-PBE0": -9.0, "HISS": -11.9, "HSE06, relaxed": -9.0}, "range_in_decades": 5.3}, "250 °C": {"prefactor_THz": 140.0, "log10_of_the_rate_per_second": {"r²SCAN": -0.7, "HSE06": -2.4, "DD-PBE0": -2.4, "HISS": -4.5, "HSE06, relaxed": -2.4}, "range_in_decades": 3.8}, "400 °C": {"prefactor_THz": 130.0, "log10_of_the_rate_per_second": {"r²SCAN": 2.6, "HSE06": 1.2, "DD-PBE0": 1.2, "HISS": -0.4, "HSE06, relaxed": 1.2}, "range_in_decades": 3.0}}}, {"hop": "the vacancy moves", "saddles_on_the_way": 4, "at_the_highest": "a rearrangement on the way", "film's_change": {"furthest_move": "O by 3.39 Å", "move_over_0.5_Å": "4 O, 13 Zn and 3 In", "bonds_broken": "2 In–O and 15 Zn–O", "bonds_made": "4 In–O and 13 Zn–O"}, "saddle": {"its_unstable_mode_moves_most": "Zn", "moving_O's_metals": "Zn at 1.91 Å (4 O), Zn at 1.93 Å (4 O), Zn at 2.02 Å (4 O), Zn at 2.16 Å (5 O)", "imaginary_wavenumber_cm⁻¹": 70}, "end": {"metals_about_the_emptied_site": "InZn3"}, "end_over_the_start_eV": {"r²SCAN": 0.28, "HSE06": 0.5, "DD-PBE0": 0.48, "HISS": 0.55, "HSE06, relaxed": 0.48}, "barrier_eV": {"r²SCAN": 1.54, "HSE06": 1.71, "DD-PBE0": 1.71, "HISS": 1.86, "HSE06, relaxed": 1.71}, "barrier's_range_across_methods": {"eV": 0.32, "percent_of_their_mean": 19}, "zero-point_change_eV": -0.04, "other_saddles_that_slow_it": [{"over_r²SCAN's_highest_eV": {"r²SCAN": -0.06, "HSE06": -0.05, "DD-PBE0": -0.05, "HISS": -0.08}, "imaginary_wavenumber_cm⁻¹": 96, "zero-point_change_eV": -0.03, "prefactor_THz": {"100 °C": 21.0, "250 °C": 20.0, "400 °C": 20.0}}], "rates": {"100 °C": {"prefactor_THz": 54.0, "log10_of_the_rate_per_second": {"r²SCAN": -7.3, "HSE06": -9.5, "DD-PBE0": -9.5, "HISS": -11.5, "HSE06, relaxed": -9.5}, "range_in_decades": 4.2}, "250 °C": {"prefactor_THz": 50.0, "log10_of_the_rate_per_second": {"r²SCAN": -1.4, "HSE06": -3.0, "DD-PBE0": -3.0, "HISS": -4.4, "HSE06, relaxed": -3.0}, "range_in_decades": 3.0}, "400 °C": {"prefactor_THz": 49.0, "log10_of_the_rate_per_second": {"r²SCAN": 1.9, "HSE06": 0.6, "DD-PBE0": 0.6, "HISS": -0.5, "HSE06, relaxed": 0.6}, "range_in_decades": 2.3}}, "notes": ["Its rates count the other saddle given too, while the barrier and the prefactor beside them are those of r²SCAN's highest alone. A height over it is from single points at both saddles, as the search left them, with spin tested only at a narrow gap. Relaxed HSE06 takes HSE06's."]}]}, {"charge": "0", "start": {"vacant_O_site_in_the_perfect_film": {"its_metals_(and_how_many_O_each_has)": "Zn at 1.99 Å (3 O), Zn at 2.02 Å (4 O), In at 2.13 Å (6 O), In at 2.30 Å (6 O)", "Bader_charge_e": -1.29, "electron's_potential_energy_over_the_mean_at_O_eV": -0.46}, "trapped_electrons": {"of_the_highest_filled_level": "In with 5 O has 19% (and gains 0.64 e), Zn with 4 O has 11% (and gains 0.19 e)", "closest_of_those_metals": "In–Zn at 2.88 Å, against 3.17 in the perfect film"}}, "search": "13 relaxations at neighbouring places, 21 NEBs and 19 saddles", "ionising": "It can give electrons to the conduction band. In r²SCAN the lowest such way found has its top 0.27 eV over the start. That is only an upper bound, and has no rate, since the band lies well over its true edge at this k-point. That way is lower than any hop that was found at this charge, so in r²SCAN it would probably ionise first.", "hops": [{"hop": "the vacancy moves", "saddles_on_the_way": 4, "film's_change": {"furthest_move": "O by 3.34 Å", "move_over_0.5_Å": "4 O, 13 Zn and 2 In", "bonds_broken": "3 In–O and 15 Zn–O", "bonds_made": "5 In–O and 13 Zn–O"}, "saddle": {"its_unstable_mode_moves_most": "O", "moving_O's_metals": "Zn at 1.85 Å (4 O), Zn at 1.87 Å (4 O), Zn at 1.96 Å (3 O)", "imaginary_wavenumber_cm⁻¹": 83}, "end": {"trapped_electrons": {"of_the_highest_filled_level": "Zn with 2 O has 16% (and gains 0.62 e), Zn with 3 O has 10% (and gains 0.32 e), Zn with 3 O has 9% (and gains 0.30 e)", "closest_of_those_metals": "Zn–Zn at 2.50 Å, against 2.95 in the perfect film"}, "metals_about_the_emptied_site": "Zn4"}, "end_over_the_start_eV": {"r²SCAN": -0.41, "HSE06": -0.28, "DD-PBE0": -0.31, "HISS": -0.29, "HSE06, relaxed": -0.29}, "barrier's_range_across_methods": {"eV": 0.45, "percent_of_their_mean": 32}, "zero-point_change_eV": -0.04, "rates": {"100 °C": {"prefactor_THz": 160.0, "log10_of_the_rate_per_second": {"DD-PBE0": -4.9, "HISS": -7.9}, "range_in_decades": 3.0}, "250 °C": {"prefactor_THz": 150.0, "log10_of_the_rate_per_second": {"DD-PBE0": 0.5, "HISS": -1.6}, "range_in_decades": 2.1}, "400 °C": {"prefactor_THz": 140.0, "log10_of_the_rate_per_second": {"DD-PBE0": 3.6, "HISS": 1.9}, "range_in_decades": 1.7}}, "notes": ["At the saddle, in r²SCAN, HSE06 and relaxed HSE06, the highest filled level lies over the conduction edge or within 0.3 eV of it, so in a larger cell the band may take its electrons."]}], "notes": ["At the start, in r²SCAN, the highest filled level lies over the conduction edge or within 0.3 eV of it, so in a larger cell the band may take its electrons."]}], "note_on_the_runs": "A run of rough relaxations has up to four, with the time of all and the steps of the longest.", "run_times": ["rough r²SCAN relaxations of a search, in our DFT code, 7 runs (152 atoms): 142 to 566 s each on 8 vCPUs (AMD EPYC).", "rough r²SCAN bands, with their saddles and descents, in our DFT code, 74 runs (152 atoms): 88 to 1,594 s each on 8 vCPUs (AMD EPYC, Intel Xeon).", "r²SCAN saddle search and single point, in our DFT code, 4 runs (152 atoms): 132 to 356 s each on 8 vCPUs (AMD EPYC).", "single points in HSE06, DD-PBE0, HISS, with the search for lower states, in our DFT code, 8 runs (152 atoms): 32 to 80 s each on one H200.", "HSE06 saddle search and single point, in our DFT code, 4 runs (152 atoms): 20 to 42 s each on one H200.", "r²SCAN relaxation and single point, in our DFT code, 5 runs (152 atoms): 119 to 250 s each on 8 vCPUs (AMD EPYC).", "HSE06 relaxation and single point, in our DFT code, 3 runs (152 atoms): 17 to 24 s each on one H200.", "the whole cell's rough r²SCAN force constants, by finite differences, in our DFT code, 6 runs (152 atoms): 126 to 144 s each on one H200.", "HSE06 relaxation and single point, in our DFT code (152 atoms): 19 s on one H100.", "the whole cell's rough r²SCAN force constants, by finite differences, in our DFT code (152 atoms): 151 s on one H100.", "single points in r²SCAN, HSE06, DD-PBE0, HISS, with the search for lower states, in our DFT code, 2 runs (152 atoms): 42 to 43 s each on one H100."]}